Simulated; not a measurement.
{"material": "R-3c LaCuO₃(10-14) on Cmc2₁ Cs₂Se₃(010)", "family": "metals on semiconductors and insulators", "design": {"substrate": "Cs2Se3", "film": "LaCuO3", "fit": 1}, "method": "One abrupt interface between two stoichiometric slabs in vacuum, at 0 K, with the film strained to the substrate. Indices are on the axes of each space group's standard setting. Each crystal was relaxed beforehand in r²SCAN+rVV10 in VASP. The learned potential PET-MAD ranked its faces and endings, and with D3 chose the arrangement, and but for magnetic metals and some other magnets set the film's thinning and inner displacements and each slab's far face, which DFT holds as they are. r²SCAN+rVV10 in our DFT code (PAW, 480 eV, dipole correction) relaxed up to 6 Å on each side of the interface, and the same atoms of each slab alone, for up to three pairs of endings. The values are those of the pair with the highest work of separation less the cost of its two cuts, which is the potential's less what the bare slabs gain in DFT. Band edges are those of the unstrained bulk crystals in HSE06, plus any spin–orbit shift from r²SCAN in VASP, lined up by the atoms' potentials in each slab's middle, and followed to the interface along any field there.", "check_against_measurements": {"summary": "The barriers were compared with published measurements on 249 pairs, whatever face was measured and with a pair's two barriers related by its measured gap, and were 0.45 eV off for electrons and 0.53 for holes (root mean square), with the largest misses on wide gaps. Their differences between two substrates under one metal beat predicting none, though for electrons only narrowly without the gaps of over 5 eV, but those between two metals on one substrate didn't: they were 0.44 eV off against 0.38, though 70% of those measured at 0.2 eV or more had the right sign. The works were compared with those of 62 pairs, mostly from liquid drops on ceramics or glass and then raised by 28% (the median by which the solid metals' calculated surface energies exceed their liquids' measured surface tensions), and were 0.76 J/m² too high on average, most of all on nitrides, SiC and diamond, and their differences were worse than predicting none (1.04 against 0.54 J/m²). The dipole is unchecked. Where two metals' barriers were calculated to differ by 0.65 eV or more, the measured difference was typically a third of that, so a ranking of metals is the calculation's, and may not hold in real contacts. The 25 electron barriers that were calculated at 0.6 eV or less, with 1.5 eV or more for holes, were 0.5 eV too low on average. About a fifth of the library was added after this comparison: most of its magnets, ordered alloys and semimetals, every crystal of over 24 atoms, and those with Pr, Nd or a noble gas. Eleven electron barriers with those metals, seven of them Cr's, were then 0.77 eV off, or 0.43 without Cr on BN, which was 2.2 eV too low. Three more were stopped unfinished.", "properties": {"electron barrier": {"bar": "missed, with an error in a change of substrate of 0.63 eV, against a bar of 0.40 and 1.31 for predicting no change", "least_change_taken_as_resolved": "0.65 eV"}, "hole barrier": {"bar": "missed, with an error in a change of substrate of 0.80 eV, against a bar of 0.40 and 1.71 for predicting no change", "least_change_taken_as_resolved": "0.8 eV"}}, "failed": {"a barrier's change between two metals on one substrate": "an error of 0.44 eV, against a bar of 0.40 and 0.38 for predicting no change", "work of separation": "an error in a change of 1.04 J/m², against a bar of 0.45 and 0.54 for predicting no change"}}, "known_limit": "Against measurements of liquid metals on crystals with a gap, this method's works of separation did worse than predicting no change. They are those of ideal, clean faces, and can be many times the measured ones, above all on diamond, SiC and nitrides.", "warnings": ["Nothing tests how far the two crystals would react in time, or whether this interface could be grown. Other faces, endings or oxygen contents can give very different values."], "caution": "Some of these results are doubtful; see the notes after them.", "substrate": {"formula": "Cs2Se3", "space_group": "Cmc2_1", "lattice_lengths_A": [7.955, 11.486, 8.168], "face": "(010)", "cells_in_the_ending": 1, "outer_planes_before_relaxing": "Cs₂, Se₂ at 1.1 Å, Se at 1.6 Å, Se at 2.4 Å", "on_the_relaxed_bare_face": "each element's outermost atom lies at a depth of 0.0 Å for Cs and 0.9 Å for Se", "hse06_gap_eV": 1.64, "r2scan_rvv10_gap_without_spin_orbit_coupling_eV": 1.02, "spin_orbit_coupling_included": true, "bare_ionisation_energy_eV": 3.48, "bare_electron_affinity_eV": 1.85}, "film": {"formula": "LaCuO3", "space_group": "R-3c", "lattice_lengths_A": [5.47, 5.47, 13.144], "face": "(10-14)", "cells_in_the_ending": 1, "outer_planes_before_relaxing": "O₂, La₂Cu₂O₂ at 1.2 Å, O₄ at 2.6 Å (the cut goes through a plane of O₄, and leaves it partly filled, with O₂)", "on_the_relaxed_bare_face": "each element's outermost atom lies at a depth of 0.0 Å for O, 0.9 Å for Cu and 1.0 Å for La", "note": "The lattice lengths are the unstrained crystal's, and the bare levels the strained film's.", "bare_work_function_eV": 5.75}, "fit": "3 cells of LaCuO₃(10-14) on 2 of Cs₂Se₃(010), with [20-2-1] along [100], in 130.0 Å² and 230 atoms; the film is strained by +3.5% and −0.4% in the plane and −0.9% along its normal", "values": {"electron_barrier_eV": 1.16, "hole_barrier_eV": 0.48, "work_of_separation_J_per_m2": 0.56, "shortest_distance_across_A": 2.03, "interface_dipole_eV": 2.74}, "standard_errors": {}, "definitions": {"electron_barrier_eV": "The substrate's conduction edge less the Fermi level.", "hole_barrier_eV": "The Fermi level less the substrate's valence edge.", "work_of_separation_J_per_m2": "The energy to part the interface into two relaxed slabs, with the film still strained.", "shortest_distance_across_A": "The shortest distance between an atom of the substrate and one of the film.", "interface_dipole_eV": "How far joining raises the film's levels against the substrate's, from where a common vacuum level puts them."}, "search": ["the learned potential PET-MAD, with D3's dispersion, relaxed 30 placings of 2 pairs of endings, and has a work of separation of 0.59 J/m² for this one", "Cs₂Se₃ ends, before relaxing and in one cell of its face, in Cs₂, Se₂ at 1.1 Å, Se at 1.6 Å, Se at 2.4 Å", "LaCuO₃ ends, before relaxing and in one cell of its face, in O₂, La₂Cu₂O₂ at 1.2 Å, O₄ at 2.6 Å (the cut goes through a plane of O₄, and leaves it partly filled, with O₂)"], "other_endings": ["in the same DFT with LaCuO₃ ending in O₂, La₂Cu₂O₂ at 1.5 Å, O₄ at 2.8 Å (the cut goes through a plane of O₄, and leaves it partly filled, with O₂), which ranks 0.13 J/m² behind: electron barrier 1.11 eV, hole barrier 0.53 eV, dipole +2.89 eV and work of separation 0.57 J/m², with a bare work function of 5.84 eV for LaCuO₃ and O–Se nearest across (its joined cell's furthest atom, of Se, moved 1.30 Å; less sure, for a field in a slab and a rearranged joined cell)"], "bonding": "shortest distance across 2.03 Å (O–Se, the film's atom first); contacts within 1.17 times their covalent radii and 0.7 Å of both atoms' shortest: O–Se 0.8 per nm² at 2.03 Å, O–Cs 7.7 per nm² at 2.83–3.52 Å, Cu–Cs 1.5 per nm² at 3.42–3.48 Å, La–Se 0.8 per nm² at 3.68 Å, La–Cs 0.8 per nm² at 3.69 Å", "structure": {"cell_A": [[7.955, 0.0, 0.0], [0.0, 16.337, 0.0], [0.0, 0.0, 50.4]], "symbols": "Cs Cs Se Se Se Se Se Se Cs Cs Cs Cs Se Se Se Se Se Se Cs Cs Cs Cs Se Se Se Se Se Se Cs Cs Cs Cs Se Se Se Se Se Se Cs Cs Cs Cs Se Se Se Se Se Se Cs Cs Cs Cs Se Se Se Se Se Se Cs Cs Cs Cs Se Se Se Se Se Se Cs Cs Cs Cs Se Se Se Se Se Se Cs Cs O O La La Cu Cu O O O O O O La La Cu Cu O O O O O O La La Cu Cu O O O O O O La La Cu Cu O O O O O O La La Cu Cu O O O O O O La La Cu Cu O O O O O O La La Cu Cu O O O O O O La La Cu Cu O O O O O O La La Cu Cu O O O O O O La La Cu Cu O O O O O O La La Cu Cu O O O O O O La La Cu Cu O O O O O O La La Cu Cu O O O O O O La La Cu Cu O O O O O O La La Cu Cu O O O O", "substrate_atoms": 80, "positions_from_the_learned_potential_A": [[7.95, 16.19, 7.29], [3.97, 2.5, 7.37], [2.09, 5.37, 8.22], [5.86, 5.36, 8.23], [3.98, 6.75, 8.66], [7.95, 2.67, 9.56], [1.9, 1.3, 10.06], [6.05, 1.3, 10.05], [0.0, 6.38, 10.97], [3.97, 4.15, 11.17], [3.98, 0.03, 12.89], [0.0, 2.3, 13.14], [6.08, 5.37, 13.95], [1.88, 5.37, 13.95], [7.96, 6.75, 14.48], [3.98, 2.66, 15.34], [5.85, 1.29, 15.87], [2.1, 1.29, 15.87], [3.98, 6.39, 16.68], [0.0, 4.11, 16.92], [0.0, 0.03, 18.64], [3.98, 2.3, 18.88], [2.1, 5.37, 19.69], [5.85, 5.37, 19.69], [3.98, 6.75, 20.22], [7.96, 2.66, 21.08], [1.88, 1.29, 21.61], [6.08, 1.29, 21.61], [0.0, 6.39, 22.42], [3.98, 4.11, 22.66], [4.04, 0.02, 24.49], [7.9, 2.23, 24.74], [6.09, 5.36, 25.41], [1.96, 5.33, 25.43], [0.06, 6.62, 25.98], [3.83, 2.18, 27.35], [5.78, 1.05, 27.9], [2.08, 0.64, 27.4], [4.45, 7.16, 28.21], [0.41, 3.71, 28.33], [7.95, 8.02, 7.29], [3.97, 10.66, 7.37], [2.09, 13.54, 8.22], [5.86, 13.53, 8.23], [3.98, 14.92, 8.66], [7.95, 10.84, 9.56], [1.9, 9.47, 10.06], [6.05, 9.47, 10.05], [0.0, 14.55, 10.97], [3.97, 12.32, 11.17], [3.98, 8.19, 12.89], [0.0, 10.47, 13.14], [6.08, 13.54, 13.95], [1.88, 13.54, 13.95], [7.96, 14.92, 14.48], [3.98, 10.83, 15.34], [5.85, 9.46, 15.87], [2.1, 9.46, 15.87], [3.98, 14.56, 16.68], [0.0, 12.28, 16.92], [0.0, 8.19, 18.64], [3.98, 10.47, 18.88], [2.1, 13.54, 19.69], [5.85, 13.54, 19.69], [3.98, 14.92, 20.22], [7.96, 10.83, 21.08], [1.88, 9.46, 21.61], [6.08, 9.46, 21.61], [0.0, 14.56, 22.42], [3.98, 12.28, 22.66], [3.86, 8.15, 24.25], [7.76, 10.46, 24.89], [6.19, 13.66, 25.39], [1.97, 13.58, 25.32], [0.15, 15.02, 25.78], [4.39, 10.82, 26.58], [5.94, 10.36, 28.54], [2.37, 9.8, 27.14], [4.44, 13.99, 28.46], [0.55, 12.97, 28.53], [2.68, 15.47, 43.11], [6.65, 1.11, 43.11], [0.61, 0.1, 42.14], [4.58, 0.15, 42.14], [6.6, 13.59, 42.16], [2.62, 13.88, 42.16], [0.64, 13.94, 42.09], [4.62, 2.65, 42.09], [2.49, 1.38, 41.17], [6.47, 15.2, 41.17], [6.84, 1.61, 40.52], [2.86, 14.96, 40.52], [4.71, 13.75, 39.49], [0.73, 13.72, 39.49], [2.72, 0.14, 39.47], [6.7, 0.1, 39.48], [4.7, 0.35, 39.5], [0.73, 16.23, 39.5], [6.53, 14.92, 38.35], [2.55, 1.66, 38.34], [2.94, 15.26, 37.98], [6.93, 1.31, 37.98], [0.78, 0.13, 36.8], [4.76, 0.11, 36.81], [6.75, 13.73, 36.81], [2.77, 13.73, 36.81], [0.77, 13.98, 36.8], [4.77, 2.59, 36.81], [2.65, 1.26, 35.7], [6.61, 15.3, 35.7], [6.95, 1.69, 35.24], [2.97, 14.89, 35.23], [4.81, 13.75, 34.11], [0.82, 13.75, 34.13], [2.82, 0.1, 34.14], [6.8, 0.15, 34.14], [4.83, 0.33, 34.1], [0.83, 16.27, 34.09], [6.67, 14.97, 33.09], [2.68, 1.62, 33.1], [3.04, 15.23, 32.43], [7.0, 1.39, 32.39], [0.94, 0.12, 31.45], [4.94, 0.23, 31.47], [6.87, 13.85, 31.45], [2.88, 13.62, 31.47], [0.91, 13.95, 31.45], [4.87, 2.75, 31.56], [2.86, 1.13, 30.49], [6.78, 15.38, 30.39], [2.68, 4.58, 43.11], [6.65, 6.56, 43.11], [0.61, 5.54, 42.14], [4.58, 5.59, 42.14], [6.6, 2.7, 42.16], [2.62, 2.99, 42.16], [0.64, 3.04, 42.09], [4.62, 8.1, 42.09], [2.49, 6.82, 41.17], [6.47, 4.31, 41.17], [6.84, 7.06, 40.52], [2.86, 4.07, 40.52], [4.71, 2.86, 39.49], [0.73, 2.83, 39.49], [2.72, 5.59, 39.47], [6.7, 5.55, 39.48], [4.7, 5.79, 39.5], [0.73, 5.34, 39.5], [6.53, 4.03, 38.35], [2.55, 7.1, 38.34], [2.94, 4.37, 37.98], [6.93, 6.76, 37.98], [0.78, 5.58, 36.8], [4.76, 5.55, 36.81], [6.75, 2.84, 36.81], [2.77, 2.84, 36.81], [0.77, 3.09, 36.8], [4.77, 8.04, 36.81], [2.64, 6.71, 35.72], [6.62, 4.42, 35.72], [6.94, 7.14, 35.26], [2.96, 3.99, 35.26], [4.81, 2.84, 34.15], [0.84, 2.84, 34.12], [2.83, 5.54, 34.19], [6.8, 5.58, 34.19], [4.82, 5.74, 34.16], [0.84, 5.4, 34.15], [6.71, 4.07, 33.14], [2.75, 7.05, 33.13], [2.94, 4.3, 32.51], [6.93, 6.84, 32.52], [0.92, 5.6, 31.61], [4.89, 5.54, 31.62], [6.87, 3.01, 31.43], [2.89, 2.73, 31.46], [0.89, 3.05, 31.4], [4.89, 8.08, 31.37], [2.84, 6.46, 30.48], [6.8, 4.66, 30.5], [2.68, 10.02, 43.11], [6.65, 12.0, 43.11], [0.61, 10.99, 42.14], [4.58, 11.04, 42.14], [6.6, 8.15, 42.16], [2.62, 8.43, 42.16], [0.64, 8.49, 42.09], [4.62, 13.54, 42.09], [2.49, 12.27, 41.17], [6.47, 9.76, 41.17], [6.84, 12.51, 40.52], [2.86, 9.52, 40.52], [4.71, 8.3, 39.49], [0.73, 8.28, 39.49], [2.72, 11.03, 39.47], [6.7, 10.99, 39.48], [4.7, 11.24, 39.5], [0.73, 10.79, 39.5], [6.53, 9.47, 38.35], [2.55, 12.55, 38.34], [2.94, 9.81, 37.98], [6.93, 12.2, 37.98], [0.78, 11.02, 36.8], [4.76, 11.0, 36.81], [6.75, 8.29, 36.81], [2.77, 8.29, 36.81], [0.77, 8.54, 36.8], [4.77, 13.48, 36.81], [2.64, 12.17, 35.72], [6.61, 9.86, 35.68], [6.95, 12.58, 35.23], [3.0, 9.44, 35.24], [4.84, 8.3, 34.11], [0.84, 8.27, 34.16], [2.84, 10.99, 34.17], [6.8, 11.04, 34.13], [4.8, 11.23, 34.1], [0.87, 10.77, 34.13], [6.67, 9.55, 33.05], [2.66, 12.49, 33.11], [3.05, 9.72, 32.39], [7.02, 12.24, 32.43], [1.0, 10.91, 31.58], [4.9, 11.02, 31.46], [6.89, 8.38, 31.41], [2.92, 8.12, 31.41], [0.92, 8.37, 31.56], [4.87, 13.51, 31.47], [2.79, 12.06, 30.44], [6.95, 10.01, 30.39]], "relaxed_positions_A": [[7.95, 16.19, 7.29], [3.97, 2.5, 7.37], [2.09, 5.37, 8.22], [5.86, 5.36, 8.23], [3.98, 6.75, 8.66], [7.95, 2.67, 9.56], [1.9, 1.3, 10.06], [6.05, 1.3, 10.05], [0.0, 6.38, 10.97], [3.97, 4.15, 11.17], [3.98, 0.03, 12.89], [0.0, 2.3, 13.14], [6.08, 5.37, 13.95], [1.88, 5.37, 13.95], [7.96, 6.75, 14.48], [3.98, 2.66, 15.34], [5.85, 1.29, 15.87], [2.1, 1.29, 15.87], [3.98, 6.39, 16.68], [0.0, 4.11, 16.92], [0.0, 0.03, 18.64], [3.98, 2.3, 18.88], [2.1, 5.37, 19.69], [5.85, 5.37, 19.69], [3.98, 6.75, 20.22], [7.96, 2.66, 21.08], [1.88, 1.29, 21.61], [6.08, 1.29, 21.61], [0.0, 6.39, 22.42], [3.98, 4.11, 22.66], [4.05, 0.05, 24.45], [7.92, 2.24, 24.71], [6.12, 5.36, 25.39], [2.01, 5.32, 25.43], [0.09, 6.59, 26.01], [3.95, 2.23, 27.41], [5.84, 1.03, 27.99], [2.18, 0.73, 27.46], [4.42, 7.1, 28.17], [0.4, 3.73, 28.31], [7.95, 8.02, 7.29], [3.97, 10.66, 7.37], [2.09, 13.54, 8.22], [5.86, 13.53, 8.23], [3.98, 14.92, 8.66], [7.95, 10.84, 9.56], [1.9, 9.47, 10.06], [6.05, 9.47, 10.05], [0.0, 14.55, 10.97], [3.97, 12.32, 11.17], [3.98, 8.19, 12.89], [0.0, 10.47, 13.14], [6.08, 13.54, 13.95], [1.88, 13.54, 13.95], [7.96, 14.92, 14.48], [3.98, 10.83, 15.34], [5.85, 9.46, 15.87], [2.1, 9.46, 15.87], [3.98, 14.56, 16.68], [0.0, 12.28, 16.92], [0.0, 8.19, 18.64], [3.98, 10.47, 18.88], [2.1, 13.54, 19.69], [5.85, 13.54, 19.69], [3.98, 14.92, 20.22], [7.96, 10.83, 21.08], [1.88, 9.46, 21.61], [6.08, 9.46, 21.61], [0.0, 14.56, 22.42], [3.98, 12.28, 22.66], [3.89, 8.13, 24.21], [7.8, 10.46, 24.81], [6.17, 13.65, 25.37], [1.96, 13.63, 25.34], [0.11, 15.01, 25.83], [4.42, 10.85, 26.51], [5.95, 10.28, 28.59], [2.42, 9.87, 27.16], [4.42, 13.99, 28.43], [0.53, 12.93, 28.51], [2.67, 15.47, 43.09], [6.65, 1.11, 43.09], [0.6, 0.1, 42.12], [4.57, 0.15, 42.12], [6.59, 13.59, 42.14], [2.61, 13.88, 42.14], [0.63, 13.94, 42.07], [4.61, 2.65, 42.07], [2.48, 1.38, 41.15], [6.46, 15.2, 41.15], [6.83, 1.61, 40.5], [2.85, 14.96, 40.5], [4.7, 13.75, 39.47], [0.72, 13.72, 39.47], [2.71, 0.14, 39.46], [6.69, 0.1, 39.46], [4.69, 0.35, 39.48], [0.72, 16.23, 39.48], [6.52, 14.92, 38.33], [2.54, 1.66, 38.33], [2.93, 15.26, 37.96], [6.92, 1.31, 37.96], [0.77, 0.13, 36.79], [4.75, 0.11, 36.79], [6.74, 13.73, 36.79], [2.76, 13.73, 36.79], [0.76, 13.98, 36.78], [4.76, 2.59, 36.79], [2.64, 1.27, 35.66], [6.61, 15.3, 35.67], [6.94, 1.7, 35.24], [2.95, 14.88, 35.24], [4.81, 13.75, 34.09], [0.83, 13.75, 34.11], [2.81, 0.09, 34.12], [6.79, 0.15, 34.13], [4.82, 0.31, 34.11], [0.82, 16.27, 34.09], [6.68, 14.98, 33.05], [2.69, 1.61, 33.06], [3.01, 15.23, 32.44], [6.97, 1.37, 32.41], [0.92, 0.11, 31.47], [4.92, 0.21, 31.46], [6.85, 13.85, 31.44], [2.86, 13.62, 31.45], [0.89, 13.91, 31.47], [4.86, 2.74, 31.55], [2.82, 1.14, 30.46], [6.78, 15.37, 30.38], [2.67, 4.58, 43.09], [6.65, 6.56, 43.09], [0.6, 5.54, 42.12], [4.57, 5.59, 42.12], [6.59, 2.7, 42.14], [2.61, 2.99, 42.14], [0.63, 3.04, 42.07], [4.61, 8.1, 42.07], [2.48, 6.82, 41.15], [6.46, 4.31, 41.15], [6.83, 7.06, 40.5], [2.85, 4.07, 40.5], [4.7, 2.86, 39.47], [0.72, 2.83, 39.47], [2.71, 5.59, 39.46], [6.69, 5.55, 39.46], [4.69, 5.79, 39.48], [0.72, 5.34, 39.48], [6.52, 4.03, 38.33], [2.54, 7.1, 38.33], [2.93, 4.37, 37.96], [6.92, 6.76, 37.96], [0.77, 5.58, 36.79], [4.75, 5.55, 36.79], [6.74, 2.84, 36.79], [2.76, 2.84, 36.79], [0.76, 3.09, 36.78], [4.76, 8.04, 36.79], [2.64, 6.71, 35.69], [6.62, 4.42, 35.69], [6.93, 7.15, 35.26], [2.95, 3.98, 35.26], [4.81, 2.83, 34.13], [0.84, 2.85, 34.1], [2.82, 5.54, 34.17], [6.79, 5.59, 34.17], [4.81, 5.73, 34.15], [0.82, 5.41, 34.14], [6.7, 4.08, 33.11], [2.74, 7.04, 33.1], [2.93, 4.31, 32.51], [6.92, 6.82, 32.54], [0.91, 5.6, 31.59], [4.88, 5.54, 31.6], [6.84, 3.0, 31.42], [2.86, 2.72, 31.43], [0.86, 3.02, 31.42], [4.88, 8.1, 31.41], [2.82, 6.49, 30.45], [6.77, 4.64, 30.47], [2.67, 10.02, 43.09], [6.65, 12.0, 43.09], [0.6, 10.99, 42.12], [4.57, 11.04, 42.12], [6.59, 8.15, 42.14], [2.61, 8.43, 42.14], [0.63, 8.49, 42.07], [4.61, 13.54, 42.07], [2.48, 12.27, 41.15], [6.46, 9.76, 41.15], [6.83, 12.51, 40.5], [2.85, 9.52, 40.5], [4.7, 8.3, 39.47], [0.72, 8.28, 39.47], [2.71, 11.03, 39.46], [6.69, 10.99, 39.46], [4.69, 11.24, 39.48], [0.72, 10.79, 39.48], [6.52, 9.47, 38.33], [2.54, 12.55, 38.33], [2.93, 9.81, 37.96], [6.92, 12.2, 37.96], [0.77, 11.02, 36.79], [4.75, 11.0, 36.79], [6.74, 8.29, 36.79], [2.76, 8.29, 36.79], [0.76, 8.54, 36.78], [4.76, 13.48, 36.79], [2.64, 12.17, 35.69], [6.61, 9.87, 35.65], [6.94, 12.59, 35.23], [2.99, 9.43, 35.24], [4.84, 8.29, 34.09], [0.85, 8.27, 34.13], [2.83, 10.98, 34.16], [6.79, 11.04, 34.12], [4.79, 11.2, 34.11], [0.86, 10.8, 34.12], [6.68, 9.56, 33.02], [2.69, 12.47, 33.08], [3.02, 9.73, 32.42], [6.98, 12.23, 32.45], [0.99, 10.93, 31.59], [4.86, 11.02, 31.48], [6.87, 8.38, 31.41], [2.9, 8.12, 31.39], [0.9, 8.38, 31.54], [4.85, 13.54, 31.48], [2.79, 12.06, 30.42], [6.91, 10.01, 30.37]], "largest_force_eV_per_A": 0.058}, "notes_on_the_results": {"warnings": ["The slab of Cs₂Se₃ carries a field, by which its levels are put 0.17 eV higher at the interface than in its middle. The values are less sure for that.", "The joined cell has rearranged, moving an atom of Se in Cs₂Se₃ by 1.5 Å, and another search could end elsewhere."]}, "run_times": ["structure search with the learned potential PET-MAD and D3 (230 atoms): 579 s on 16 vCPUs (AMD EPYC).", "r²SCAN+rVV10 potentials and edges of a bulk crystal in our DFT code (10 atoms): 11 s on 16 vCPUs (Intel Xeon).", "HSE06 band edges of a bulk crystal in our DFT code (10 atoms): 37 s on 16 vCPUs (Intel Xeon).", "r²SCAN+rVV10 relaxation of a slab in our DFT code, 5 runs (80 to 230 atoms): 111 to 1,020 s each on 16 vCPUs (AMD EPYC).", "r²SCAN+rVV10 single point of a slab in our DFT code, 2 runs (230 atoms): 280 to 327 s each on 60 vCPUs (AMD EPYC).", "r²SCAN+rVV10 single point of a slab in our DFT code, 3 runs (80 to 150 atoms): 69 to 132 s each on 16 vCPUs (AMD EPYC)."]}